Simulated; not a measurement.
{"series": "Paramagnetic pairs with O on a site of P in zinc-blende GaP, at the charge -1", "what_changes": "its partner (a small v is a vacancy)", "about": "These values are gathered from the members' own records, and the series may have further members that aren't given here. A pair of members is compared in the methods that have both. The methods disagree on it if two put it in opposite orders, each by more than any stated margin, and it's otherwise too close to tell if one is within that margin. Signs are counted likewise. A percentage is null where the mean size is within the margin. Agreement between methods doesn't show that they're right.", "quantities": [{"quantity": "the principal hyperfine coupling of ⁶⁹Ga, for the shell and along the axis where it's largest in HSE06, in MHz", "methods_and_checks": ["These are calculated by DFT in VASP, in HSE06, a dielectric-dependent PBE0, r²SCAN and PBEsol, all at HSE06's static structure, with no spin–orbit coupling. Even in the hybrids, a small isotropic part can be off by tens of per cent or more for that reason, as each record's tests on radicals show. Each cell has one k-point. For the same spin density a coupling goes as 1/S. Against measured couplings, HSE06's median error in size was 7% for nuclei other than transition-metal guests' own, which passed our check, and 39% for those, which missed it: d³ and d⁵ ions were too small, and the d⁷ and d⁸ ions of Co, Ni and Cu too large."], "members": [{"member": "Cd_Ga, S = 1/2", "note": "never the lowest charge; its spin is spread widely", "HSE06": 687.0, "DD-PBE0": 663.0, "r²SCAN": 696.0, "PBEsol": 587.0}, {"member": "Mg_Ga, S = 1/2", "HSE06": 2109.0, "DD-PBE0": 1925.0, "r²SCAN": 2043.0, "PBEsol": 1650.0}, {"member": "Si_Ga, S = 1/2", "note": "never the lowest charge", "HSE06": 2514.0, "DD-PBE0": 2324.0, "r²SCAN": 2358.0, "PBEsol": 1978.0}, {"member": "Zn_Ga, S = 1/2", "note": "never the lowest charge", "HSE06": 2361.0, "DD-PBE0": 2121.0, "r²SCAN": 2277.0, "PBEsol": 1769.0}, {"member": "v_Ga, S = 1/2", "note": "its own record has a further note. The energy changes little in HSE06 as the spin is shared otherwise among its atoms, so a real centre may share it otherwise, or show an average.", "HSE06": 54.3, "DD-PBE0": 54.3, "r²SCAN": 56.2}]}, {"quantity": "the principal hyperfine coupling of ³¹P, for the shell and along the axis where it's largest in HSE06, in MHz", "methods_and_checks": ["These are calculated by DFT in VASP, in HSE06, a dielectric-dependent PBE0, r²SCAN and PBEsol, all at HSE06's static structure, with no spin–orbit coupling. Even in the hybrids, a small isotropic part can be off by tens of per cent or more for that reason, as each record's tests on radicals show. Each cell has one k-point. For the same spin density a coupling goes as 1/S. Against measured couplings, HSE06's median error in size was 7% for nuclei other than transition-metal guests' own, which passed our check, and 39% for those, which missed it: d³ and d⁵ ions were too small, and the d⁷ and d⁸ ions of Co, Ni and Cu too large."], "members": [{"member": "Cd_Ga, S = 1/2", "note": "never the lowest charge; its spin is spread widely. In PBEsol this coupling differs between the one k-point and a mesh by 18% of the larger.", "HSE06": 65.0, "DD-PBE0": 64.2, "r²SCAN": 65.2, "PBEsol": 57.8}, {"member": "Mg_Ga, S = 1/2", "HSE06": 153.0, "DD-PBE0": 144.0, "r²SCAN": 162.0, "PBEsol": 127.0}, {"member": "Si_Ga, S = 1/2", "note": "never the lowest charge", "HSE06": 340.0, "DD-PBE0": 312.0, "r²SCAN": 322.0, "PBEsol": 264.0}, {"member": "Zn_Ga, S = 1/2", "note": "never the lowest charge", "HSE06": 143.0, "DD-PBE0": 132.0, "r²SCAN": 146.0, "PBEsol": 114.0}, {"member": "v_Ga, S = 1/2", "note": "its own record has a further note. The energy changes little in HSE06 as the spin is shared otherwise among its atoms, so a real centre may share it otherwise, or show an average.", "HSE06": 876.0, "DD-PBE0": 759.0, "r²SCAN": 890.0, "PBEsol": 656.0}], "agreement": {"margin": 1.0, "all methods": {"on_each_member's_sign": {"agree": 5, "disagree": 0}, "on_each_pair's_order": {"agree": 10, "disagree": 0}}, "DD-PBE0 against HSE06": {"on_each_member's_sign": {"agree": 5, "disagree": 0}, "on_each_pair's_order": {"agree": 10, "disagree": 0}, "mean_difference": -33.2, "mean_absolute_difference_as_percent_of_the_mean_size": 10.5, "mean_absolute_difference_in_changes_between_members_as_percent_of_their_mean_size": 13.8}, "r²SCAN against HSE06": {"on_each_member's_sign": {"agree": 5, "disagree": 0}, "on_each_pair's_order": {"agree": 10, "disagree": 0}, "mean_difference": 1.64, "mean_absolute_difference_as_percent_of_the_mean_size": 2.8, "mean_absolute_difference_in_changes_between_members_as_percent_of_their_mean_size": 4.0}, "PBEsol against HSE06": {"on_each_member's_sign": {"agree": 5, "disagree": 0}, "on_each_pair's_order": {"agree": 10, "disagree": 0}, "mean_difference": -71.6, "mean_absolute_difference_as_percent_of_the_mean_size": 22.7, "mean_absolute_difference_in_changes_between_members_as_percent_of_their_mean_size": 26.1}}}]}